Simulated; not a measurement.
{"step": "AlH(EtCp)* → Al(EtCp)* + H*", "abbreviations": {"EtCp": "ethylcyclopentadienyl, C7H9"}, "face": "NiAl(100)", "method": "r²SCAN+rVV10 single points in two plane-wave PAW programs, our DFT code and VASP 6.6.1 (at 600 eV, mostly on its GW or hard potentials, with real-space projectors and from a rough start in RPBE), on a saddle and the minima on its two sides, as rev-vdW-DF2 made them from a learned potential's path. They share the slab of 84 atoms, the k-mesh and the smearing. Both values are without spin, so that they can be compared. rev-vdW-DF2 found no moment at the saddle, though r²SCAN may have a lower, magnetic state. The minima needn't be the lowest states of the reactants and products, and a star marks what is adsorbed. This tests the programs, and says nothing of the functional's own error.", "bonded": {"before": "Al to 4 Al; C to 1 Al (×4); H to 1 Al", "top": "Al to 4 Al; C to 1 Al (×4); H to 1 Al", "after": "Al to 4 Al; C to 1 Al (×4); H to 1 Al"}, "top_above_the_minimum_before_it_eV": {"our DFT code": 0.69, "VASP": 0.693, "difference": "0.003 eV, 0.4% of their mean size"}, "top_above_the_minimum_after_it_eV": {"our DFT code": 0.45, "VASP": 0.454, "difference": "0.004 eV, 0.9% of their mean size"}, "run_times": ["r²SCAN+rVV10 single point on a slab in our DFT code, with a search for lower electronic states, 3 runs (102 atoms): 196 to 221 s each on 16 vCPUs (AMD EPYC, Intel Xeon)."]}